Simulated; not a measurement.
{"material": "P6₃mc ZnS(0001)A [4H polytype] on Fm-3m Mg₂Ge(111)", "family": "junctions of semiconductors and insulators", "design": {"substrate": "Mg2Ge", "film": "ZnS P6_3mc", "fit": 1}, "method": "One abrupt interface between two stoichiometric slabs in vacuum, at 0 K, with the film strained to the substrate. Indices are on the axes of each space group's standard setting. Each crystal was relaxed beforehand in r²SCAN+rVV10 in VASP. The learned potential PET-MAD ranked its faces and endings, and with D3 chose the arrangement, and but for magnetic metals and some other magnets set the film's thinning and inner displacements and each slab's far face, which DFT holds as they are. r²SCAN+rVV10 in our DFT code (PAW, 480 eV, dipole correction) relaxed up to 6 Å on each side of the interface, and the same atoms of each slab alone, for up to three pairs of endings. The values are those of the pair with the highest work of separation less the cost of its two cuts, which is the potential's less what the bare slabs gain in DFT. A further search with PET-MAD and D3 then tried ZnS(0001)A with a further neutral ending. Its best pair of endings was relaxed in the same way, with its next if that was within 0.5 J/m², unless the potential put them over 1.5 J/m² behind the first search's best. They're ranked against single points of the first search's leading pair on that build, whose relaxed bare substrate they use where they share it. In that ranking the cuts' costs are from the bare slabs' DFT energies. Any lead of under 0.4 J/m² then counts as a tie, as does one against a further pair that rests on the cost of a slab whose two faces are unlike. Band edges are those of the unstrained bulk crystals in HSE06, plus any spin–orbit shift, lined up by the atoms' potentials in each slab's middle, and followed to the interface along any field there. The spin–orbit shifts of Mg₂Ge and ZnS are from r²SCAN in VASP.", "check_against_measurements": {"summary": "The valence offsets were compared with published measurements on 103 pairs, whatever face was measured, and the conduction offsets on 40, many of them derived from measured gaps. They were 0.91 and 0.93 eV off (root mean square). Half of the valence offsets were within 0.38 eV, but 19 missed by over 1 eV, and the worst by 3.9 eV. Sorted afterwards, those with a face that is said to be made neutral by a partly filled plane, or with a warning of a field, did no better than predicting no change, and those with a gap of over 6 eV were about 1.2 eV off. The work and the dipole are unchecked. About a fifth of the library was added after this comparison: most of its magnets, ordered alloys and semimetals, every crystal of over 24 atoms, and those with Pr, Nd or a noble gas.", "properties": {"valence offset": {"bar": "missed, with a mean error in a change of 0.92 eV, against a bar of 0.35 and 1.76 for predicting no change", "least_change_taken_as_resolved": "0.95 eV"}, "conduction offset": {"bar": "missed, with a mean error in a change of 0.70 eV, against a bar of 0.35 and 1.42 for predicting no change", "least_change_taken_as_resolved": "0.95 eV"}}}, "known_limit": "Our DFT code often warns that a k-mesh, which is shifted off Γ, lacks the crystal's symmetry. For 107 bulk crystals with that warning, the HSE06 gaps were within 0.1 eV of VASP's. Its effect on the slabs is untested.", "warnings": ["Nothing tests how far the two crystals would react in time, or whether this interface could be grown. Other faces, endings or oxygen contents can give very different values."], "caution": "Some of these results are doubtful; see the notes after them.", "substrate": {"formula": "Mg2Ge", "space_group": "Fm-3m", "lattice_lengths_A": [6.343, 6.343, 6.343], "face": "(111)", "cells_in_the_ending": 1, "outer_planes_before_relaxing": "Mg, Ge at 0.9 Å, Mg at 1.8 Å", "on_the_relaxed_bare_face": "each element's outermost atom lies at a depth of 0.0 Å for Mg and 0.7 Å for Ge", "hse06_gap_eV": 0.42, "r2scan_rvv10_gap_without_spin_orbit_coupling_eV": 0.4, "spin_orbit_coupling_included": true, "bare_ionisation_energy_eV": 3.28, "bare_electron_affinity_eV": 2.86}, "film": {"formula": "ZnS", "space_group": "P6_3mc", "lattice_lengths_A": [3.796, 3.796, 12.425], "face": "(0001)A", "cells_in_the_ending": 4, "outer_planes_before_relaxing": "Zn₃, S₄ at 0.8 Å", "on_the_relaxed_bare_face": "each element's outermost atom lies at a depth of 0.0 Å for Zn and 0.0 Å for S", "note": "The lattice lengths are the unstrained crystal's, and the bare levels the strained film's.", "hse06_gap_eV": 3.44, "r2scan_rvv10_gap_without_spin_orbit_coupling_eV": 2.74, "spin_orbit_coupling_included": true, "bare_ionisation_energy_eV": 6.29, "bare_electron_affinity_eV": 2.85}, "fit": "4 cells of ZnS(0001)A on 3 of Mg₂Ge(111), with [2-1-10] along [1-21], in 52.3 Å² and 127 atoms; the film is strained by +2.3% and +2.3% in the plane and −1.4% along its normal", "values": {"valence_offset_eV": -1.88, "conduction_offset_eV": 1.14, "work_of_separation_J_per_m2": 1.04, "shortest_distance_across_A": 2.58, "interface_dipole_eV": 1.12, "alignment": "straddling (type I), with the lower conduction edge in Mg₂Ge and the higher valence edge in Mg₂Ge"}, "standard_errors": {}, "definitions": {"valence_offset_eV": "The film's valence edge less the substrate's.", "conduction_offset_eV": "The film's conduction edge less the substrate's.", "work_of_separation_J_per_m2": "The energy to part the interface into two relaxed slabs, with the film still strained.", "shortest_distance_across_A": "The shortest distance between an atom of the substrate and one of the film.", "interface_dipole_eV": "How far joining raises the film's levels against the substrate's, from where a common vacuum level puts them."}, "search": ["the learned potential PET-MAD, with D3's dispersion, relaxed 32 placings of 2 pairs of endings in its first search and 32 more in its further one, and has a work of separation of 1.12 J/m² for the reported placing", "Mg₂Ge ends, before relaxing and in one cell of its face, in Mg, Ge at 0.9 Å, Mg at 1.8 Å", "ZnS(0001)A is made neutral by a partly filled outer plane, and ends, before relaxing and in 4 cells of its face, in Zn₃, S₄ at 0.8 Å", "this ZnS is the 4H polytype, with four planes of anions to a repeat"], "other_endings": ["in the same functional, on the earlier build, with ZnS ending in S, Zn₄ at 2.3 Å, which ranks 0.67 J/m² behind: valence offset −1.87 eV, conduction offset +1.15 eV, dipole +1.79 eV and work of separation 0.55 J/m², with a bare ionisation energy of 6.94 eV for ZnS and S–Mg nearest across (its joined cell's furthest atom, of Mg, moved 1.55 Å; less sure, for next to no gap in the joined cell, a rearranged joined cell and a rearranged bare slab)", "in the same functional, on the earlier build, with ZnS ending in S, Zn₄ at 2.3 Å, in a second arrangement of those planes, which ranks 0.75 J/m² behind: valence offset −2.14 eV, conduction offset +0.88 eV, dipole +1.48 eV and work of separation 0.43 J/m², with a bare ionisation energy of 6.90 eV for ZnS and S–Ge nearest across (its joined cell's furthest atom, of S, moved 0.72 Å; less sure, for a rearranged bare slab)"], "bonding": "shortest distance across 2.58 Å (S–Mg, the film's atom first); contacts within 1.17 times their covalent radii and 0.7 Å of both atoms' shortest: S–Mg 7.7 per nm² at 2.58–2.62 Å, Zn–Ge 5.7 per nm² at 2.61 Å, Zn–Mg 11.5 per nm² at 2.94–2.96 Å", "structure": {"cell_A": [[0.0, 7.768, 0.0], [-6.727, -3.884, 0.0], [0.0, 0.0, 61.44]], "symbols": "Mg Ge Mg Mg Ge Mg Mg Ge Mg Mg Ge Mg Mg Ge Mg Mg Ge Mg Mg Ge Mg Mg Ge Mg Mg Ge Mg Mg Ge Mg Mg Ge Mg Mg Ge Mg Mg Ge Mg Mg Ge Mg Mg Ge Mg Mg Ge Mg Mg Ge Mg Mg Ge Mg Mg Ge Mg Mg Ge Mg Mg Ge Mg Zn S S S S Zn Zn Zn Zn S S S S Zn Zn Zn Zn S S S S Zn Zn Zn Zn S S S S Zn Zn Zn Zn S S S S Zn Zn Zn Zn S S S S Zn Zn Zn Zn S S S S Zn Zn Zn Zn S S S S Zn Zn Zn", "substrate_atoms": 63, "positions_from_the_learned_potential_A": [[-4.49, 2.59, 6.66], [-4.49, -0.0, 7.36], [-2.24, 1.3, 8.36], [-4.48, -0.0, 10.16], [-2.24, 1.29, 11.1], [-4.48, 2.59, 12.0], [-2.24, 1.29, 13.83], [-4.48, 2.59, 14.74], [-4.48, 0.0, 15.66], [-4.48, 2.59, 17.49], [-4.48, 0.0, 18.41], [-2.24, 1.29, 19.32], [-4.48, 0.0, 21.15], [-2.24, 1.29, 22.07], [-4.48, 2.59, 22.98], [-2.24, 1.29, 24.81], [-4.45, 2.57, 25.72], [-4.56, -0.04, 26.64], [-4.36, 2.5, 28.47], [-4.53, -0.02, 29.37], [-2.24, 1.27, 31.2], [-0.0, 2.59, 6.66], [-0.0, -0.0, 7.36], [-4.48, -2.59, 8.36], [-6.73, 3.88, 10.16], [-4.48, -2.59, 11.1], [-0.0, 2.59, 12.0], [-4.48, -2.59, 13.83], [0.0, 2.59, 14.74], [0.0, 0.0, 15.66], [0.0, 2.59, 17.49], [0.0, 0.0, 18.41], [-4.48, -2.59, 19.32], [0.0, 0.0, 21.15], [-4.48, -2.59, 22.07], [0.0, 2.59, 22.98], [-4.48, -2.59, 24.81], [-0.03, 2.57, 25.72], [-6.66, 3.84, 26.64], [-0.14, 2.52, 28.47], [-6.69, 3.84, 29.37], [-4.49, 5.17, 29.82], [-2.24, -1.29, 6.66], [-2.24, 3.88, 7.36], [-6.73, 1.3, 8.36], [-2.24, 3.88, 10.16], [-6.73, 1.29, 11.1], [-2.24, 6.47, 12.0], [-0.0, 5.18, 13.83], [-2.24, -1.29, 14.74], [-2.24, 3.88, 15.66], [-2.24, -1.29, 17.49], [-2.24, 3.88, 18.41], [-0.0, 5.18, 19.32], [-2.24, 3.88, 21.15], [0.0, 5.18, 22.07], [-2.24, -1.29, 22.98], [0.0, 5.18, 24.81], [-2.24, -1.26, 25.72], [-2.24, 3.97, 26.63], [-2.23, -1.16, 28.47], [-2.24, 3.94, 29.36], [-0.0, 5.17, 29.99], [-0.01, 5.17, 54.78], [-2.25, 1.28, 54.12], [-2.16, 5.16, 54.02], [-5.66, 3.14, 54.03], [-5.66, -0.57, 54.02], [-4.31, 1.28, 53.18], [-4.49, 5.17, 53.48], [-1.21, -0.51, 53.18], [-1.21, 3.07, 53.18], [-4.48, 1.28, 50.87], [-4.49, 5.16, 51.08], [-1.13, 7.11, 50.87], [-1.13, 3.21, 50.87], [-2.24, 1.28, 50.18], [-2.27, 5.16, 50.22], [-5.6, 3.24, 50.22], [-5.6, -0.69, 50.22], [-2.24, 1.27, 47.87], [-2.24, 5.16, 47.87], [-5.6, 3.22, 47.87], [-5.6, -0.67, 47.87], [-3.36, 3.22, 47.14], [-3.36, -0.67, 47.14], [-6.72, -2.61, 47.14], [-6.72, 1.27, 47.14], [-3.36, 3.22, 44.81], [-3.36, -0.67, 44.81], [-6.72, -2.61, 44.81], [-6.72, 1.28, 44.81], [-2.24, 1.27, 44.08], [-2.24, 5.16, 44.08], [-5.6, 3.22, 44.08], [-5.6, -0.67, 44.08], [-2.24, 1.28, 41.75], [-2.24, 5.16, 41.75], [-5.61, 3.22, 41.75], [-5.61, -0.67, 41.75], [-4.49, 1.27, 41.02], [-4.49, 5.16, 41.02], [-1.12, 7.1, 41.02], [-1.12, 3.22, 41.02], [-4.49, 1.27, 38.68], [-4.49, 5.16, 38.68], [-1.12, 7.1, 38.68], [-1.12, 3.22, 38.68], [-2.24, 1.27, 37.95], [-2.24, 5.16, 37.95], [-5.61, 3.22, 37.95], [-5.61, -0.67, 37.95], [-2.24, 1.27, 35.62], [-2.25, 5.1, 35.61], [-5.65, 3.25, 35.6], [-5.55, -0.64, 35.6], [-3.42, 3.16, 34.87], [-3.29, -0.7, 34.88], [-0.01, 1.35, 34.88], [-6.73, 1.27, 34.96], [-3.55, 3.07, 32.54], [-3.14, -0.77, 32.54], [-0.03, 1.52, 32.55], [-0.0, 5.17, 32.56], [-2.29, 4.89, 31.81], [-5.81, 3.4, 31.81], [-5.35, -0.57, 31.81]], "relaxed_positions_A": [[-4.49, 2.59, 6.66], [-4.49, -0.0, 7.36], [-2.24, 1.3, 8.36], [-4.48, -0.0, 10.16], [-2.24, 1.29, 11.1], [-4.48, 2.59, 12.0], [-2.24, 1.29, 13.83], [-4.48, 2.59, 14.74], [-4.48, 0.0, 15.66], [-4.48, 2.59, 17.49], [-4.48, 0.0, 18.41], [-2.24, 1.29, 19.32], [-4.48, 0.0, 21.15], [-2.24, 1.29, 22.07], [-4.48, 2.59, 22.98], [-2.24, 1.29, 24.81], [-4.45, 2.57, 25.73], [-4.56, -0.04, 26.64], [-4.36, 2.5, 28.49], [-4.53, -0.02, 29.39], [-2.24, 1.27, 31.21], [-0.0, 2.59, 6.66], [-0.0, -0.0, 7.36], [-4.48, -2.59, 8.36], [-6.73, 3.88, 10.16], [-4.48, -2.59, 11.1], [0.0, 2.59, 12.0], [-4.48, -2.59, 13.83], [0.0, 2.59, 14.74], [0.0, 0.0, 15.66], [0.0, 2.59, 17.49], [0.0, 0.0, 18.41], [-4.48, -2.59, 19.32], [0.0, 0.0, 21.15], [-4.48, -2.59, 22.07], [0.0, 2.59, 22.98], [-4.48, -2.59, 24.81], [-0.03, 2.57, 25.73], [-6.66, 3.84, 26.64], [-0.14, 2.52, 28.49], [-6.69, 3.85, 29.39], [-4.48, 5.17, 29.88], [-2.24, -1.29, 6.66], [-2.24, 3.88, 7.36], [-6.73, 1.3, 8.36], [-2.24, 3.88, 10.16], [-6.73, 1.29, 11.1], [-2.24, 6.47, 12.0], [0.0, 5.18, 13.83], [-2.24, -1.29, 14.74], [-2.24, 3.88, 15.66], [-2.24, -1.29, 17.49], [-2.24, 3.88, 18.41], [0.0, 5.18, 19.32], [-2.24, 3.88, 21.15], [0.0, 5.18, 22.07], [-2.24, -1.29, 22.98], [0.0, 5.18, 24.81], [-2.25, -1.25, 25.73], [-2.24, 3.97, 26.64], [-2.23, -1.15, 28.49], [-2.24, 3.93, 29.39], [-0.0, 5.17, 29.99], [-0.01, 5.17, 54.79], [-2.24, 1.28, 54.13], [-2.15, 5.17, 54.03], [-5.66, 3.14, 54.04], [-5.66, -0.57, 54.03], [-4.31, 1.29, 53.18], [-4.49, 5.17, 53.48], [-1.21, -0.51, 53.18], [-1.21, 3.07, 53.18], [-4.48, 1.28, 50.87], [-4.48, 5.16, 51.08], [-1.13, 7.11, 50.88], [-1.13, 3.21, 50.87], [-2.24, 1.28, 50.18], [-2.26, 5.16, 50.23], [-5.59, 3.24, 50.22], [-5.59, -0.68, 50.23], [-2.24, 1.28, 47.88], [-2.24, 5.16, 47.88], [-5.6, 3.22, 47.88], [-5.6, -0.67, 47.88], [-3.36, 3.22, 47.15], [-3.36, -0.67, 47.15], [-6.72, -2.61, 47.15], [-6.72, 1.28, 47.15], [-3.36, 3.22, 44.81], [-3.36, -0.66, 44.81], [-6.72, -2.61, 44.81], [-6.72, 1.28, 44.81], [-2.24, 1.28, 44.08], [-2.24, 5.16, 44.08], [-5.6, 3.22, 44.08], [-5.6, -0.67, 44.08], [-2.24, 1.28, 41.75], [-2.24, 5.16, 41.75], [-5.6, 3.22, 41.75], [-5.6, -0.66, 41.75], [-4.48, 1.28, 41.02], [-4.48, 5.16, 41.02], [-1.12, 7.1, 41.02], [-1.12, 3.22, 41.02], [-4.48, 1.28, 38.68], [-4.48, 5.16, 38.68], [-1.12, 7.1, 38.68], [-1.12, 3.22, 38.68], [-2.24, 1.28, 37.95], [-2.24, 5.16, 37.95], [-5.6, 3.22, 37.95], [-5.6, -0.67, 37.95], [-2.24, 1.28, 35.63], [-2.25, 5.09, 35.62], [-5.66, 3.26, 35.62], [-5.54, -0.63, 35.62], [-3.43, 3.16, 34.87], [-3.28, -0.7, 34.87], [-0.01, 1.37, 34.87], [-6.73, 1.28, 34.97], [-3.59, 3.07, 32.56], [-3.12, -0.79, 32.56], [-0.02, 1.55, 32.56], [-0.0, 5.17, 32.57], [-2.28, 4.86, 31.82], [-5.85, 3.41, 31.82], [-5.32, -0.54, 31.82]], "largest_force_eV_per_A": 0.03}, "notes_on_the_results": {"warnings": ["ZnS's bare levels, and so the dipole, are those of its partly filled plane, and may be far from a real surface's. So may the line-up, where the crystals hardly bond.", "The comparison with measurements was made on an earlier build than this pair's runs, and wasn't repeated on theirs."]}, "run_times": ["structure search with the learned potential PET-MAD and D3 (127 atoms): 188 s on 16 vCPUs (AMD EPYC).", "r²SCAN+rVV10 potentials and edges of a bulk crystal in our DFT code, 2 runs (3 to 8 atoms): 4 to 7 s each on 16 vCPUs (AMD EPYC).", "HSE06 band edges of a bulk crystal in our DFT code, 2 runs (3 to 8 atoms): 9 to 20 s each on 16 vCPUs (AMD EPYC, Intel Xeon).", "r²SCAN+rVV10 relaxation of a slab in our DFT code, 5 runs (63 to 127 atoms): 60 to 1,158 s each on 16 vCPUs (AMD EPYC).", "r²SCAN+rVV10 single point of a slab in our DFT code, 5 runs (63 to 127 atoms): 38 to 189 s each on 16 vCPUs (AMD EPYC).", "structure search with the learned potential PET-MAD and D3 (127 atoms): 344 s on 16 vCPUs (AMD EPYC).", "r²SCAN+rVV10 single point of a slab in our DFT code, 2 runs (127 atoms): 133 to 169 s each on 16 vCPUs (Intel Xeon).", "r²SCAN+rVV10 single point of a slab in our DFT code, 3 runs (63 to 64 atoms): 37 to 128 s each on 8 vCPUs (AMD EPYC, Intel Xeon).", "potentials and band edges of a bulk crystal in our DFT code, in r²SCAN+rVV10, 2 runs (3 to 8 atoms): 5 to 11 s each on 16 vCPUs (Intel Xeon).", "r²SCAN+rVV10 relaxation of a slab in our DFT code (127 atoms): 109 s on 32 vCPUs (Intel Xeon).", "r²SCAN+rVV10 relaxation of a slab in our DFT code (64 atoms): 41 s on 16 vCPUs (AMD EPYC).", "energies of bare slabs, with their faces cut and relaxed, in the learned potential PET-MAD with D3 (64 atoms): 40 s on 4 vCPUs (Intel Xeon).", "HSE06 band edges of Mg₂Ge, at listed points and over the zone, in our DFT code (3 atoms): 7 s on 16 vCPUs (AMD EPYC).", "HSE06 band edges of ZnS, at listed points and over the zone, in our DFT code (8 atoms): 13 s on 16 vCPUs (AMD EPYC)."]}